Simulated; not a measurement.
{"formula": "MgPd2Al3", "space_group": "P6/mmm", "property": "plasma frequency and Fermi velocity", "method": {"name": "r²SCAN", "program": "The DFT code and BoltzTraP2 26.3.1", "known_error": "In our tests on 28 metals, its plasma frequencies missed the measured ones by 13% in the median and were mostly too high, most of all in the magnets Fe and FeSn, at 1.7 and 2.6 times the measured."}, "notes": ["BoltzTraP2 interpolated the bands from 968 irreducible k-points. The sums over the Fermi surface are at 300 K, without spin–orbit coupling. The plasma frequency is Drude's, unscreened. All electrons are taken to have one mean free path λ, which isn't calculated. Correlations that make electrons heavier are left out."], "values": {"plasma_frequency_eV": 4.15, "rms_fermi_velocity_1e5_m_per_s": 6.37, "resistivity_times_mean_free_path_1e-16_ohm_m2": 20.3, "lowest_plasma_frequency_eV": 3.29, "highest_plasma_frequency_eV": 5.48, "resistivity_times_mean_free_path_along_best_axis_1e-16_ohm_m2": 13.4, "resistivity_times_mean_free_path_along_worst_axis_1e-16_ohm_m2": 27.4}, "structure": {"cell": {"a": 9.073, "c": 4.239}, "sites": [["Mg", "1a", 0, 0, 0], ["Mg", "2d", "1/3", "2/3", 0.5], ["Pd", "6l", 0.1815, 0.363, 0], ["Al", "3f", 0.5, 0, 0], ["Al", "6k", 0.3093, 0, 0.5]], "relaxed_in": "r²SCAN", "starting_structure": "a guess, made by putting other elements into another crystal's structure, and relaxing or resizing it with learned potentials"}, "ground_state": {"method": "r²SCAN", "program": "dft", "energy_above_hull_meV_per_atom": 55, "magnetic_order": "none"}, "notes_on_the_results": {"notes": ["The plasma frequency is 3.29 eV in the ab plane and 5.48 along c, with a root mean square of 4.15. On their own k-mesh, these sums have 0.27 states per eV and atom at the Fermi level.", "The resistivity times λ is 27.4 × 10⁻¹⁶ Ω m² in the ab plane and 13.4 along c, with a harmonic mean of 20.3."]}, "run_times": {"this_property": ["r²SCAN single point with band energies, 10 runs (18 atoms, 225 k-points): from 9 s (bands at 30 k-points) to 47 s (bands at 484 k-points) on 16 vCPUs, summing to 4.3 min.", "BoltzTraP2, band interpolation and Boltzmann transport, 5 runs (18 atoms): from 5 s (8 bands, 30 irreducible k-points) to 12 s (9 bands, 968 irreducible k-points) on 4 vCPUs (AMD EPYC), summing to 39 s.", "Together these used 72 vCPU-minutes."]}}